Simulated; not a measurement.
{"property": "the energy of A steps against B steps, from triangular islands", "crystal": "hcp Ti", "terrace": "(0001)", "island_atoms": 15, "series": ["Triangular islands of Ti on Ti(0001), by the island's size", "Triangular islands of 15 atoms on their own metals' close-packed faces, by the metal"], "method": "Plane-wave PAW DFT in VASP 6.6.1, in r²SCAN+rVV10, PBEsol and RPBE, with the dataset Ti_pv (made for PBE), a cutoff of 400 eV and 0.3 eV of first-order Methfessel–Paxton smearing, from which the energies are extrapolated to none. In rVV10, b is 11.95. PBEsol relaxed the atoms, keeping their symmetry, until no force passed 0.014 eV/Å, with rough real-space projectors and 3 k-points in the whole zone. Each method's energy is a single point on that structure, stretched to the method's own bulk lattice, on 9 k-points in PBEsol and as dense a mesh in the others. The runs have no spin. There is no spin–orbit, zero-point or thermal term. No reconstruction was tried, though some real faces and edges have one. Each island lies on a 6×6 slab of 4 layers, whose lower half is held (159 atoms in all). The single points have a dipole correction.", "definitions": "Two equilateral islands of 15 Ti atoms, one layer high and on the crystal's own sites, point opposite ways. One has only A steps, with square microfacets, and the other only B steps, with triangular ones. A positive difference favours B steps. It includes the corners' difference and the islands' interaction with their periodic images, so it only approaches that of long steps. The outline is taken as that of a triangle with the island's area, 16.4 atomic lengths, where an atomic length is the distance between the terrace's nearest neighbours.", "known_errors": "It hasn't been checked against measurements. The slab's thickness and the cell's width weren't varied, so their errors are unknown.", "A_island's_energy_minus_the_B_island's_meV": {"r²SCAN+rVV10": 76, "PBEsol": 13, "RPBE": 10}, "that_for_each_atomic_length_of_outline_meV": {"r²SCAN+rVV10": 4.6, "PBEsol": 0.8, "RPBE": 0.6}, "agreement": "Its sign is too close to tell in at least one method, which is within 30 meV of zero.", "change_in_PBEsol's_difference_on_the_relaxation's_coarser_k_mesh_and_projectors": "-2 meV", "in_PBEsol": {"atomic_length_ang": 2.9, "A island": {"fall_by_relaxation_eV": 2.1, "mean_bond_within_the_island_ang": 2.839, "mean_height_above_the_clean_terrace_ang": 2.24, "work_function_eV": 3.74, "island's_atoms_ang": ["Ti 2.84 1.64 14.42", "Ti 1.40 -0.73 14.61", "Ti -0.10 -3.29 14.55", "Ti -1.57 -5.88 14.61", "Ti -2.90 -8.31 14.42", "Ti 0.07 1.58 14.61", "Ti -1.34 -0.77 14.63", "Ti -2.90 -3.48 14.63", "Ti -4.23 -5.88 14.61", "Ti -2.90 1.56 14.55", "Ti -4.46 -0.77 14.63", "Ti -5.70 -3.29 14.55", "Ti -5.87 1.58 14.61", "Ti -7.20 -0.73 14.61", "Ti -8.64 1.64 14.42"]}, "B island": {"fall_by_relaxation_eV": 2.02, "mean_bond_within_the_island_ang": 2.925, "mean_height_above_the_clean_terrace_ang": 2.15, "work_function_eV": 3.69, "island's_atoms_ang": ["Ti 2.81 1.63 14.37", "Ti 4.25 4.05 14.47", "Ti 5.80 6.70 14.49", "Ti 7.32 9.36 14.47", "Ti 8.70 11.82 14.37", "Ti 5.64 1.66 14.47", "Ti 7.18 4.15 14.53", "Ti 8.70 6.77 14.53", "Ti 10.08 9.36 14.47", "Ti 8.70 1.67 14.49", "Ti 10.22 4.15 14.53", "Ti 11.60 6.70 14.49", "Ti 11.76 1.66 14.47", "Ti 13.15 4.05 14.47", "Ti 14.58 1.63 14.37"]}}, "bulk_lattices_ang": {"r²SCAN+rVV10": {"a": 2.929, "c": 4.629}, "PBEsol": {"a": 2.9, "c": 4.59}, "RPBE": {"a": 2.965, "c": 4.694}}, "doubts": ["Some of these results are doubtful; see the notes after them."], "notes_on_the_results": {"doubts": ["In r²SCAN+rVV10, spin lowered most clean stepped slabs of this surface. It wasn't tried here, so that method's values may not be of its lowest state."]}, "run_times": ["r²SCAN+rVV10 fit of a bulk lattice, in VASP (2 atoms): 1,013 s on 16 vCPUs (AMD EPYC).", "PBEsol fit of a bulk lattice, in VASP (2 atoms): 333 s on 16 vCPUs (AMD EPYC).", "RPBE fit of a bulk lattice, in VASP (2 atoms): 161 s on 16 vCPUs (AMD EPYC).", "PBEsol relaxation of a slab, in VASP (4 atoms): 34 s on 16 vCPUs (AMD EPYC).", "PBEsol relaxation of a slab, in VASP, which ended unfinished, 2 runs (159 atoms): 7,337 to 7,351 s each on 32 vCPUs (AMD EPYC, Intel Xeon).", "PBEsol relaxation of a slab, in VASP, 2 runs (159 atoms): 3,368 to 4,511 s each on 32 vCPUs (Intel Xeon).", "r²SCAN+rVV10 single point of a slab, in VASP, 2 runs (159 atoms): 19,717 to 20,551 s each on 32 vCPUs (AMD EPYC, Intel Xeon).", "PBEsol single point of a slab, in VASP, 2 runs (159 atoms): 7,510 to 8,941 s each on 32 vCPUs (AMD EPYC).", "RPBE single point of a slab, in VASP, 2 runs (159 atoms): 6,329 to 11,540 s each on 32 vCPUs (AMD EPYC)."]}